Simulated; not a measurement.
{"material": "P6₃/mmc Ti₃Al(20-21) on P-4m2 AlInAs₂(100) [zincblende (110)]", "family": "metals on semiconductors and insulators", "design": {"substrate": "AlInAs2", "film": "Ti3Al", "fit": 1}, "method": "One abrupt interface between two stoichiometric slabs in vacuum, at 0 K, with the film strained to the substrate. Indices are on the axes of each space group's standard setting. Each crystal was relaxed beforehand in r²SCAN+rVV10 in VASP. The learned potential PET-MAD ranked its faces and endings, and with D3 chose the arrangement, and but for magnetic metals and some other magnets set the film's thinning and inner displacements and each slab's far face, which DFT holds as they are. r²SCAN+rVV10 in our DFT code (PAW, 480 eV, dipole correction) relaxed up to 6 Å on each side of the interface, and the same atoms of each slab alone, for up to three pairs of endings. The values are those of the pair with the highest work of separation less the cost of its two cuts, which is the potential's less what the bare slabs gain in DFT. Band edges are those of the unstrained bulk crystals in HSE06, plus any spin–orbit shift from r²SCAN in VASP, lined up by the atoms' potentials in each slab's middle, and followed to the interface along any field there.", "check_against_measurements": {"summary": "The barriers were compared with published measurements on 249 pairs, whatever face was measured and with a pair's two barriers related by its measured gap, and were 0.45 eV off for electrons and 0.53 for holes (root mean square), with the largest misses on wide gaps. Their differences between two substrates under one metal beat predicting none, though for electrons only narrowly without the gaps of over 5 eV, but those between two metals on one substrate didn't: they were 0.44 eV off against 0.38, though 70% of those measured at 0.2 eV or more had the right sign. The works were compared with those of 62 pairs, mostly from liquid drops on ceramics or glass and then raised by 28% (the median by which the solid metals' calculated surface energies exceed their liquids' measured surface tensions), and were 0.76 J/m² too high on average, most of all on nitrides, SiC and diamond, and their differences were worse than predicting none (1.04 against 0.54 J/m²). The dipole is unchecked. Where two metals' barriers were calculated to differ by 0.65 eV or more, the measured difference was typically a third of that, so a ranking of metals is the calculation's, and may not hold in real contacts. The 25 electron barriers that were calculated at 0.6 eV or less, with 1.5 eV or more for holes, were 0.5 eV too low on average. About a fifth of the library was added after this comparison: most of its magnets, ordered alloys and semimetals, every crystal of over 24 atoms, and those with Pr, Nd or a noble gas. Eleven electron barriers with those metals, seven of them Cr's, were then 0.77 eV off, or 0.43 without Cr on BN, which was 2.2 eV too low. Three more were stopped unfinished.", "properties": {"electron barrier": {"bar": "missed, with an error in a change of substrate of 0.63 eV, against a bar of 0.40 and 1.31 for predicting no change", "least_change_taken_as_resolved": "0.65 eV"}, "hole barrier": {"bar": "missed, with an error in a change of substrate of 0.80 eV, against a bar of 0.40 and 1.71 for predicting no change", "least_change_taken_as_resolved": "0.8 eV"}}, "failed": {"a barrier's change between two metals on one substrate": "an error of 0.44 eV, against a bar of 0.40 and 0.38 for predicting no change", "work of separation": "an error in a change of 1.04 J/m², against a bar of 0.45 and 0.54 for predicting no change"}}, "known_limit": "Against measurements of liquid metals on crystals with a gap, this method's works of separation did worse than predicting no change. They are those of ideal, clean faces, and can be many times the measured ones, above all on diamond, SiC and nitrides.", "warnings": ["Under this face, AlInAs₂'s ordered cell has planes with unlike shares of In and Al, where a random alloy's are alike. So its bare levels and the values belong to this ordering and ending, and needn't be the alloy's.", "AlInAs₂ is a small ordered cell, which stands for a crystal whose mixed atoms are usually disordered. Its gap and band edges may differ from a random one's by a few tenths of an eV.", "Nothing tests how far the two crystals would react in time, or whether this interface could be grown. Other faces, endings or oxygen contents can give very different values."], "caution": "Some of these results are doubtful; see the notes after them.", "substrate": {"formula": "AlInAs2", "space_group": "P-4m2", "lattice_lengths_A": [4.14, 4.14, 5.898], "face": "(100)", "cells_in_the_ending": 1, "outer_planes_before_relaxing": "InAs, AlAs at 2.1 Å", "on_the_relaxed_bare_face": "each element's outermost atom lies at a depth of 0.0 Å for As, 0.7 Å for In and 2.2 Å for Al", "hse06_gap_eV": 1.4, "r2scan_rvv10_gap_without_spin_orbit_coupling_eV": 1.22, "spin_orbit_coupling_included": true, "bare_ionisation_energy_eV": 5.33, "bare_electron_affinity_eV": 3.93}, "film": {"formula": "Ti3Al", "space_group": "P6_3/mmc", "lattice_lengths_A": [5.74, 5.74, 4.624], "face": "(20-21)", "cells_in_the_ending": 1, "outer_planes_before_relaxing": "Ti₃Al, Ti₃Al at 0.4 Å, Ti₃Al at 2.2 Å, Ti₃Al at 2.6 Å", "on_the_relaxed_bare_face": "each element's outermost atom lies at a depth of 0.0 Å for Al and 0.0 Å for Ti", "note": "The lattice lengths are the unstrained crystal's, and the bare levels the strained film's.", "bare_work_function_eV": 4.1}, "fit": "2 cells of Ti₃Al(20-21) on 5 of AlInAs₂(100), with [1-210] along [001], in 122.1 Å² and 216 atoms; the film is strained by +2.8% and −1.4% in the plane and −0.7% along its normal", "values": {"electron_barrier_eV": 0.36, "hole_barrier_eV": 1.03, "work_of_separation_J_per_m2": 2.28, "shortest_distance_across_A": 2.5, "interface_dipole_eV": -0.2}, "standard_errors": {"electron_barrier_eV": 0.04, "hole_barrier_eV": 0.04, "interface_dipole_eV": 0.1, "shortest_distance_across_A": 0.03}, "definitions": {"electron_barrier_eV": "The substrate's conduction edge less the Fermi level.", "hole_barrier_eV": "The Fermi level less the substrate's valence edge.", "work_of_separation_J_per_m2": "The energy to part the interface into two relaxed slabs, with the film still strained.", "shortest_distance_across_A": "The shortest distance between an atom of the substrate and one of the film.", "interface_dipole_eV": "How far joining raises the film's levels against the substrate's, from where a common vacuum level puts them.", "standard_errors": "Rough allowances for tied endings, a field in a slab, charge in r²SCAN's bands or a semimetal's gap on the k-mesh. They aren't statistical, and leave out the method's own error."}, "search": ["the learned potential PET-MAD, with D3's dispersion, relaxed 32 placings of 2 pairs of endings, and has a work of separation of 2.31 J/m² for this one", "AlInAs₂ ends, before relaxing and in one cell of its face, in InAs, AlAs at 2.1 Å", "Ti₃Al ends, before relaxing and in one cell of its face, in Ti₃Al, Ti₃Al at 0.4 Å, Ti₃Al at 2.2 Å, Ti₃Al at 2.6 Å", "AlInAs₂'s indices are on its ordered cell's axes, and its (100) is the (110) face of its parent zincblende"], "other_endings": ["in the same DFT with AlInAs₂ ending in AlAs, InAs at 2.1 Å, which ranks 0.00 J/m² behind: electron barrier 0.45 eV, hole barrier 0.95 eV, dipole −0.40 eV and work of separation 2.27 J/m², with a bare ionisation energy of 5.45 eV for AlInAs₂ and Al–As nearest across (its joined cell's furthest atom, of Al, moved 1.33 Å; less sure, for a rearranged joined cell and the start of a reaction or of mixing)", "another pair of endings ties with the first, in this ranking or in the potential's alone, so its values could have come first"], "bonding": "shortest distance across 2.50 Å (Al–As, the film's atom first); contacts within 1.17 times their covalent radii and 0.7 Å of both atoms' shortest: Al–As 1.6 per nm² at 2.50–2.55 Å, Ti–As 11.5 per nm² at 2.55–3.00 Å, Al–In 1.6 per nm² at 2.61–2.67 Å, Ti–In 11.5 per nm² at 2.79–3.36 Å", "structure": {"cell_A": [[0.0, 5.898, 0.0], [-20.699, 0.0, 0.0], [0.0, 0.0, 50.4]], "symbols": "Al As In As Al As In As Al As In As Al As In As Al As In As Al As In As Al As In As Al As In As Al As In As Al As In As Al As In As Al As In As Al As In As Al As In As Al As In As Al As In As Al As In As Al As In As Al As In As Al As In As Al As In As Al As In As Al As In As Al As In As Al As In As Al As In As Al As In As Al As In As Al As In As Al As In As Ti Ti Al Ti Ti Al Ti Ti Ti Ti Al Ti Ti Al Ti Ti Ti Ti Al Ti Ti Al Ti Ti Ti Ti Al Ti Ti Al Ti Ti Ti Ti Al Ti Ti Al Ti Ti Ti Ti Al Ti Ti Al Ti Ti Ti Ti Al Ti Ti Al Ti Ti Ti Ti Al Ti Ti Al Ti Ti Ti Ti Al Ti Ti Al Ti Ti Ti Ti Al Ti Ti Al Ti Ti Ti Ti Al Ti Ti Al Ti Ti Ti Ti Al Ti Ti Al Ti Ti", "substrate_atoms": 120, "positions_from_the_learned_potential_A": [[-14.49, 2.56, 7.8], [-16.56, 1.47, 7.06], [-16.56, 0.03, 9.29], [-14.49, 4.32, 9.47], [-14.49, 2.93, 11.51], [-16.56, 1.58, 11.46], [-16.56, 0.0, 13.55], [-14.49, 4.3, 13.55], [-14.49, 2.95, 15.62], [-16.56, 1.6, 15.62], [-16.56, 0.0, 17.69], [-14.49, 4.3, 17.69], [-14.49, 2.95, 19.76], [-16.56, 1.6, 19.76], [-16.56, 0.0, 21.83], [-14.49, 4.3, 21.83], [-14.49, 2.95, 23.9], [-16.56, 1.6, 23.9], [-16.56, 5.85, 25.9], [-14.46, 4.31, 26.0], [-14.48, 2.99, 28.07], [-16.56, 1.7, 27.86], [-16.42, 0.4, 30.01], [-14.53, 4.23, 30.27], [-10.35, 2.56, 7.8], [-12.42, 1.47, 7.06], [-12.42, 0.03, 9.29], [-10.35, 4.32, 9.47], [-10.35, 2.93, 11.51], [-12.42, 1.58, 11.46], [-12.42, 0.0, 13.55], [-10.35, 4.3, 13.55], [-10.35, 2.95, 15.62], [-12.42, 1.6, 15.62], [-12.42, 0.0, 17.69], [-10.35, 4.3, 17.69], [-10.35, 2.95, 19.76], [-12.42, 1.6, 19.76], [-12.42, 0.0, 21.83], [-10.35, 4.3, 21.83], [-10.35, 2.95, 23.9], [-12.42, 1.6, 23.9], [-12.41, 0.02, 25.95], [-10.38, 4.29, 25.98], [-10.27, 2.95, 28.04], [-12.38, 1.64, 28.03], [-12.31, 5.86, 29.98], [-10.21, 3.94, 30.3], [-6.21, 2.56, 7.8], [-8.28, 1.47, 7.06], [-8.28, 0.03, 9.29], [-6.21, 4.32, 9.47], [-6.21, 2.93, 11.51], [-8.28, 1.58, 11.46], [-8.28, 0.0, 13.55], [-6.21, 4.3, 13.55], [-6.21, 2.95, 15.62], [-8.28, 1.6, 15.62], [-8.28, 0.0, 17.69], [-6.21, 4.3, 17.69], [-6.21, 2.95, 19.76], [-8.28, 1.6, 19.76], [-8.28, 0.0, 21.83], [-6.21, 4.3, 21.83], [-6.21, 2.95, 23.9], [-8.28, 1.6, 23.9], [-8.29, 5.83, 25.88], [-6.19, 4.3, 25.96], [-6.21, 2.88, 27.93], [-8.28, 1.54, 27.91], [-8.42, 0.49, 30.26], [-6.18, 3.7, 30.22], [-2.07, 2.56, 7.8], [-4.14, 1.47, 7.06], [-4.14, 0.03, 9.29], [-2.07, 4.32, 9.47], [-2.07, 2.93, 11.51], [-4.14, 1.58, 11.46], [-4.14, 0.0, 13.55], [-2.07, 4.3, 13.55], [-2.07, 2.95, 15.62], [-4.14, 1.6, 15.62], [-4.14, 0.0, 17.69], [-2.07, 4.3, 17.69], [-2.07, 2.95, 19.76], [-4.14, 1.6, 19.76], [-4.14, 0.0, 21.83], [-2.07, 4.3, 21.83], [-2.07, 2.95, 23.9], [-4.14, 1.6, 23.9], [-4.1, 5.87, 25.94], [-2.07, 4.23, 26.03], [-2.14, 3.02, 28.2], [-4.15, 1.54, 28.02], [-4.9, 0.29, 30.18], [-2.47, 4.45, 30.22], [-18.63, 2.56, 7.8], [-0.0, 1.47, 7.06], [-20.7, 0.03, 9.29], [-18.63, 4.32, 9.47], [-18.63, 2.93, 11.51], [-0.0, 1.58, 11.46], [0.0, 0.0, 13.55], [-18.63, 4.3, 13.55], [-18.63, 2.95, 15.62], [0.0, 1.6, 15.62], [0.0, 0.0, 17.69], [-18.63, 4.3, 17.69], [-18.63, 2.95, 19.76], [0.0, 1.6, 19.76], [0.0, 0.0, 21.83], [-18.63, 4.3, 21.83], [-18.63, 2.95, 23.9], [0.0, 1.6, 23.9], [-0.04, 5.88, 25.94], [-18.65, 4.31, 26.03], [-18.68, 2.98, 28.13], [-0.04, 1.64, 27.98], [-20.25, 0.46, 30.22], [-18.72, 3.47, 30.6], [-20.51, 2.11, 43.34], [-20.51, 5.02, 43.34], [-5.03, 0.62, 43.32], [-4.99, 3.57, 43.31], [-2.13, 0.62, 42.93], [-2.15, 3.57, 42.99], [-17.69, 5.06, 42.92], [-17.69, 2.07, 42.92], [-3.82, 2.14, 41.27], [-3.83, 4.99, 41.27], [-19.34, 3.57, 41.22], [-19.39, 0.62, 41.25], [-16.56, 3.56, 40.8], [-16.56, 0.62, 40.83], [-1.02, 5.0, 40.8], [-1.01, 2.13, 40.8], [-18.21, 5.08, 39.08], [-18.21, 2.05, 39.08], [-2.67, 3.57, 39.02], [-2.67, 0.62, 39.04], [-20.58, 3.56, 38.66], [-20.59, 0.62, 38.67], [-5.05, 5.0, 38.64], [-5.04, 2.14, 38.63], [-1.55, 5.1, 36.91], [-1.54, 2.05, 36.9], [-17.05, 0.58, 36.89], [-17.06, 3.53, 36.9], [-3.92, 3.57, 36.53], [-3.93, 0.63, 36.49], [-19.44, 1.97, 36.47], [-19.44, 5.01, 36.49], [-5.57, 5.09, 34.76], [-5.56, 2.19, 34.7], [-0.39, 0.52, 34.68], [-0.36, 3.51, 34.71], [-18.29, 0.5, 34.38], [-18.29, 3.47, 34.38], [-2.71, 1.98, 34.31], [-2.75, 4.94, 34.31], [-19.9, 1.95, 32.64], [-19.91, 4.9, 32.58], [-4.39, 0.66, 32.76], [-4.22, 3.67, 32.21], [-1.72, 0.23, 32.13], [-1.51, 3.24, 32.21], [-17.16, 4.85, 32.23], [-17.19, 1.94, 32.25], [-10.16, 5.06, 43.34], [-10.16, 2.07, 43.34], [-15.38, 3.57, 43.32], [-15.34, 0.62, 43.31], [-12.48, 3.57, 42.93], [-12.5, 0.62, 42.99], [-7.34, 2.11, 42.92], [-7.34, 5.02, 42.92], [-14.17, 5.09, 41.27], [-14.18, 2.04, 41.27], [-8.99, 0.62, 41.22], [-9.04, 3.57, 41.25], [-6.21, 0.62, 40.8], [-6.21, 3.57, 40.83], [-11.36, 2.05, 40.8], [-11.36, 5.08, 40.8], [-7.86, 2.13, 39.08], [-7.86, 5.0, 39.08], [-13.02, 0.62, 39.02], [-13.02, 3.57, 39.04], [-10.23, 0.62, 38.66], [-10.24, 3.56, 38.67], [-15.4, 2.05, 38.64], [-15.39, 5.09, 38.63], [-11.88, 2.14, 36.91], [-11.9, 4.98, 36.91], [-6.71, 3.6, 36.88], [-6.71, 0.66, 36.88], [-14.27, 0.62, 36.53], [-14.29, 3.56, 36.52], [-9.08, 5.05, 36.48], [-9.08, 2.2, 36.48], [-15.91, 2.03, 34.74], [-15.91, 4.95, 34.72], [-10.75, 3.64, 34.65], [-10.68, 0.67, 34.76], [-7.97, 3.64, 34.34], [-7.93, 0.7, 34.32], [-13.13, 5.07, 34.34], [-13.1, 2.21, 34.37], [-9.6, 5.17, 32.54], [-9.61, 2.29, 32.5], [-14.78, 3.4, 32.64], [-14.63, 0.42, 32.44], [-12.12, 3.88, 32.1], [-11.92, 0.88, 32.42], [-6.76, 2.11, 32.15], [-6.75, 5.06, 32.23]], "relaxed_positions_A": [[-14.49, 2.56, 7.8], [-16.56, 1.47, 7.06], [-16.56, 0.03, 9.29], [-14.49, 4.32, 9.47], [-14.49, 2.93, 11.51], [-16.56, 1.58, 11.46], [-16.56, 0.0, 13.55], [-14.49, 4.3, 13.55], [-14.49, 2.95, 15.62], [-16.56, 1.6, 15.62], [-16.56, 0.0, 17.69], [-14.49, 4.3, 17.69], [-14.49, 2.95, 19.76], [-16.56, 1.6, 19.76], [-16.56, 0.0, 21.83], [-14.49, 4.3, 21.83], [-14.49, 2.95, 23.9], [-16.56, 1.6, 23.9], [-16.54, 5.86, 25.93], [-14.44, 4.3, 26.0], [-14.44, 3.01, 28.13], [-16.52, 1.73, 27.86], [-16.29, 0.44, 30.04], [-14.35, 4.31, 30.29], [-10.35, 2.56, 7.8], [-12.42, 1.47, 7.06], [-12.42, 0.03, 9.29], [-10.35, 4.32, 9.47], [-10.35, 2.93, 11.51], [-12.42, 1.58, 11.46], [-12.42, 0.0, 13.55], [-10.35, 4.3, 13.55], [-10.35, 2.95, 15.62], [-12.42, 1.6, 15.62], [-12.42, 0.0, 17.69], [-10.35, 4.3, 17.69], [-10.35, 2.95, 19.76], [-12.42, 1.6, 19.76], [-12.42, 0.0, 21.83], [-10.35, 4.3, 21.83], [-10.35, 2.95, 23.9], [-12.42, 1.6, 23.9], [-12.42, 0.03, 25.97], [-10.38, 4.31, 25.97], [-10.26, 2.94, 28.01], [-12.35, 1.62, 28.04], [-12.02, 5.87, 30.02], [-10.11, 3.73, 30.35], [-6.21, 2.56, 7.8], [-8.28, 1.47, 7.06], [-8.28, 0.03, 9.29], [-6.21, 4.32, 9.47], [-6.21, 2.93, 11.51], [-8.28, 1.58, 11.46], [-8.28, 0.0, 13.55], [-6.21, 4.3, 13.55], [-6.21, 2.95, 15.62], [-8.28, 1.6, 15.62], [-8.28, 0.0, 17.69], [-6.21, 4.3, 17.69], [-6.21, 2.95, 19.76], [-8.28, 1.6, 19.76], [-8.28, 0.0, 21.83], [-6.21, 4.3, 21.83], [-6.21, 2.95, 23.9], [-8.28, 1.6, 23.9], [-8.28, 5.82, 25.9], [-6.17, 4.32, 25.93], [-6.15, 2.91, 27.92], [-8.24, 1.59, 27.86], [-8.41, 0.63, 30.25], [-6.12, 3.71, 30.23], [-2.07, 2.56, 7.8], [-4.14, 1.47, 7.06], [-4.14, 0.03, 9.29], [-2.07, 4.32, 9.47], [-2.07, 2.93, 11.51], [-4.14, 1.58, 11.46], [-4.14, 0.0, 13.55], [-2.07, 4.3, 13.55], [-2.07, 2.95, 15.62], [-4.14, 1.6, 15.62], [-4.14, 0.0, 17.69], [-2.07, 4.3, 17.69], [-2.07, 2.95, 19.76], [-4.14, 1.6, 19.76], [-4.14, 0.0, 21.83], [-2.07, 4.3, 21.83], [-2.07, 2.95, 23.9], [-4.14, 1.6, 23.9], [-4.07, 5.88, 25.96], [-2.06, 4.22, 26.04], [-2.1, 3.01, 28.25], [-4.12, 1.54, 28.04], [-5.1, 0.44, 30.19], [-2.43, 4.5, 30.24], [-18.63, 2.56, 7.8], [-0.0, 1.47, 7.06], [-20.7, 0.03, 9.29], [-18.63, 4.32, 9.47], [-18.63, 2.93, 11.51], [-0.0, 1.58, 11.46], [0.0, 0.0, 13.55], [-18.63, 4.3, 13.55], [-18.63, 2.95, 15.62], [0.0, 1.6, 15.62], [0.0, 0.0, 17.69], [-18.63, 4.3, 17.69], [-18.63, 2.95, 19.76], [0.0, 1.6, 19.76], [0.0, 0.0, 21.83], [-18.63, 4.3, 21.83], [-18.63, 2.95, 23.9], [0.0, 1.6, 23.9], [-0.03, 5.86, 25.95], [-18.63, 4.31, 26.02], [-18.66, 2.97, 28.13], [-0.01, 1.62, 27.98], [-20.29, 0.4, 30.21], [-18.7, 3.53, 30.58], [-20.58, 2.09, 43.38], [-20.58, 5.0, 43.38], [-5.1, 0.59, 43.36], [-5.06, 3.54, 43.35], [-2.2, 0.59, 42.97], [-2.22, 3.54, 43.03], [-17.76, 5.03, 42.96], [-17.76, 2.04, 42.96], [-3.9, 2.11, 41.31], [-3.9, 4.96, 41.31], [-19.41, 3.54, 41.26], [-19.46, 0.59, 41.29], [-16.64, 3.54, 40.84], [-16.63, 0.59, 40.87], [-1.09, 4.97, 40.84], [-1.09, 2.11, 40.84], [-18.28, 5.05, 39.12], [-18.28, 2.03, 39.12], [-2.74, 3.54, 39.06], [-2.75, 0.59, 39.09], [-20.65, 3.54, 38.71], [-20.66, 0.59, 38.71], [-5.12, 4.97, 38.68], [-5.11, 2.11, 38.67], [-1.6, 5.06, 36.92], [-1.6, 2.01, 36.93], [-17.11, 0.55, 36.92], [-17.12, 3.5, 36.91], [-3.97, 3.54, 36.56], [-3.99, 0.6, 36.52], [-19.5, 1.96, 36.52], [-19.5, 5.0, 36.51], [-5.62, 5.03, 34.73], [-5.6, 2.13, 34.76], [-0.43, 0.52, 34.7], [-0.43, 3.5, 34.72], [-18.33, 0.51, 34.41], [-18.34, 3.45, 34.39], [-2.76, 2.02, 34.35], [-2.8, 4.98, 34.34], [-19.97, 1.91, 32.61], [-19.93, 4.89, 32.6], [-4.41, 0.68, 32.76], [-4.24, 3.8, 32.21], [-1.74, 0.29, 32.17], [-1.55, 3.26, 32.22], [-17.23, 4.9, 32.26], [-17.28, 1.97, 32.24], [-10.23, 5.03, 43.38], [-10.23, 2.05, 43.38], [-15.45, 3.54, 43.36], [-15.41, 0.59, 43.35], [-12.55, 3.54, 42.97], [-12.57, 0.59, 43.03], [-7.41, 2.08, 42.96], [-7.42, 4.99, 42.96], [-14.25, 5.06, 41.31], [-14.25, 2.01, 41.31], [-9.07, 0.59, 41.26], [-9.11, 3.54, 41.29], [-6.29, 0.59, 40.84], [-6.28, 3.54, 40.87], [-11.44, 2.02, 40.84], [-11.44, 5.06, 40.84], [-7.93, 2.1, 39.12], [-7.93, 4.97, 39.12], [-13.09, 0.59, 39.06], [-13.1, 3.54, 39.09], [-10.3, 0.59, 38.71], [-10.31, 3.54, 38.71], [-15.47, 2.02, 38.68], [-15.46, 5.06, 38.67], [-11.95, 2.12, 36.94], [-11.95, 4.96, 36.93], [-6.76, 3.57, 36.9], [-6.77, 0.62, 36.9], [-14.33, 0.6, 36.54], [-14.35, 3.54, 36.55], [-9.14, 5.03, 36.52], [-9.14, 2.19, 36.5], [-15.96, 2.01, 34.73], [-15.96, 4.92, 34.73], [-10.78, 3.64, 34.66], [-10.72, 0.66, 34.78], [-8.01, 3.64, 34.36], [-7.98, 0.69, 34.32], [-13.15, 5.08, 34.37], [-13.14, 2.24, 34.39], [-9.7, 5.21, 32.47], [-9.67, 2.26, 32.5], [-14.83, 3.41, 32.62], [-14.72, 0.42, 32.48], [-12.18, 3.87, 32.12], [-12.0, 0.88, 32.47], [-6.74, 2.21, 32.2], [-6.8, 5.18, 32.2]], "largest_force_eV_per_A": 0.06}, "notes_on_the_results": {"warnings": ["The crystals have begun to react or mix, and the values include that. These atoms have lost at least half of their shortest bonds to their own crystal, and are bonded to the other: 1 As of AlInAs₂ (from In to Al) and 1 As of AlInAs₂ (from In to Ti)."]}, "run_times": ["structure search with the learned potential PET-MAD and D3 (216 atoms): 642 s on 16 vCPUs (AMD EPYC).", "r²SCAN+rVV10 potentials and edges of a bulk crystal in our DFT code (4 atoms): 4 s on 16 vCPUs (AMD EPYC).", "HSE06 band edges of a bulk crystal in our DFT code (4 atoms): 7 s on 16 vCPUs (AMD EPYC).", "r²SCAN+rVV10 relaxation of a slab in our DFT code, 5 runs (96 to 216 atoms): 217 to 2,719 s each on 16 vCPUs (AMD EPYC).", "r²SCAN+rVV10 single point of a slab in our DFT code, 2 runs (216 atoms): 325 to 452 s each on 60 vCPUs (AMD EPYC, Intel Xeon).", "r²SCAN+rVV10 single point of a slab in our DFT code, 3 runs (96 to 120 atoms): 118 to 178 s each on 16 vCPUs (AMD EPYC)."]}